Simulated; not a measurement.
{"material": "I4/mcm RbN₃(001) on Pnnm CaCl₂(010)", "family": "junctions of semiconductors and insulators", "design": {"substrate": "CaCl2", "film": "RbN3", "fit": 1}, "method": "One abrupt interface between two stoichiometric slabs in vacuum, at 0 K, with the film strained to the substrate. Indices are on the axes of each space group's standard setting. Each crystal was relaxed beforehand in r²SCAN+rVV10 in VASP. The learned potential PET-MAD ranked its faces and endings, and with D3 chose the arrangement, and but for magnetic metals and some other magnets set the film's thinning and inner displacements and each slab's far face, which DFT holds as they are. r²SCAN+rVV10 in our DFT code (PAW, 480 eV, dipole correction) relaxed up to 6 Å on each side of the interface, and the same atoms of each slab alone, for up to three pairs of endings. The values are those of the pair with the highest work of separation less the cost of its two cuts, which is the potential's less what the bare slabs gain in DFT. Band edges are those of the unstrained bulk crystals in HSE06, plus any spin–orbit shift from r²SCAN in VASP, lined up by the atoms' potentials in each slab's middle, and followed to the interface along any field there.", "check_against_measurements": {"summary": "The valence offsets were compared with published measurements on 103 pairs, whatever face was measured, and the conduction offsets on 40, many of them derived from measured gaps. They were 0.91 and 0.93 eV off (root mean square). Half of the valence offsets were within 0.38 eV, but 19 missed by over 1 eV, and the worst by 3.9 eV. Sorted afterwards, those with a face that is said to be made neutral by a partly filled plane, or with a warning of a field, did no better than predicting no change, and those with a gap of over 6 eV were about 1.2 eV off. The work and the dipole are unchecked. About a fifth of the library was added after this comparison: most of its magnets, ordered alloys and semimetals, every crystal of over 24 atoms, and those with Pr, Nd or a noble gas.", "properties": {"valence offset": {"bar": "missed, with a mean error in a change of 0.92 eV, against a bar of 0.35 and 1.76 for predicting no change", "least_change_taken_as_resolved": "0.95 eV"}, "conduction offset": {"bar": "missed, with a mean error in a change of 0.70 eV, against a bar of 0.35 and 1.42 for predicting no change", "least_change_taken_as_resolved": "0.95 eV"}}}, "warnings": ["Nothing tests how far the two crystals would react in time, or whether this interface could be grown. Other faces, endings or oxygen contents can give very different values."], "caution": "Some of these results are doubtful; see the notes after them.", "substrate": {"formula": "CaCl2", "space_group": "Pnnm", "lattice_lengths_A": [6.204, 6.471, 4.142], "face": "(010)", "cells_in_the_ending": 1, "outer_planes_before_relaxing": "Cl, Ca at 1.1 Å, Cl at 2.2 Å", "on_the_relaxed_bare_face": "each element's outermost atom lies at a depth of 0.0 Å for Cl and 1.3 Å for Ca", "hse06_gap_eV": 7.04, "r2scan_rvv10_gap_without_spin_orbit_coupling_eV": 6.0, "spin_orbit_coupling_included": false, "bare_ionisation_energy_eV": 8.97, "bare_electron_affinity_eV": 1.93}, "film": {"formula": "RbN3", "space_group": "I4/mcm", "lattice_lengths_A": [6.255, 6.255, 7.357], "face": "(001)", "cells_in_the_ending": 1, "outer_planes_before_relaxing": "N₃, Rb₂ at 1.8 Å (the cut goes through a plane of N₆, and leaves it partly filled, with N₃)", "on_the_relaxed_bare_face": "each element's outermost atom lies at a depth of 0.0 Å for N and 1.6 Å for Rb", "note": "The lattice lengths are the unstrained crystal's, and the bare levels the strained film's.", "hse06_gap_eV": 5.56, "r2scan_rvv10_gap_without_spin_orbit_coupling_eV": 4.67, "spin_orbit_coupling_included": true, "bare_ionisation_energy_eV": 7.03, "bare_electron_affinity_eV": 1.47}, "fit": "2 cells of RbN₃(001) on 3 of CaCl₂(010), with [010] along [100], in 77.1 Å² and 134 atoms; the film is strained by −0.7% and −0.8% in the plane and +0.7% along its normal", "values": {"valence_offset_eV": 1.4, "conduction_offset_eV": -0.09, "work_of_separation_J_per_m2": 0.69, "shortest_distance_across_A": 2.41, "interface_dipole_eV": -0.54, "alignment": "between types I and II, as the two conduction edges are nearly level"}, "standard_errors": {}, "definitions": {"valence_offset_eV": "The film's valence edge less the substrate's.", "conduction_offset_eV": "The film's conduction edge less the substrate's.", "work_of_separation_J_per_m2": "The energy to part the interface into two relaxed slabs, with the film still strained.", "shortest_distance_across_A": "The shortest distance between an atom of the substrate and one of the film.", "interface_dipole_eV": "How far joining raises the film's levels against the substrate's, from where a common vacuum level puts them."}, "search": ["the learned potential PET-MAD, with D3's dispersion, relaxed 32 placings of 2 pairs of endings, and has a work of separation of 0.70 J/m² for this one", "CaCl₂ ends, before relaxing and in one cell of its face, in Cl, Ca at 1.1 Å, Cl at 2.2 Å", "RbN₃ ends, before relaxing and in one cell of its face, in N₃, Rb₂ at 1.8 Å (the cut goes through a plane of N₆, and leaves it partly filled, with N₃)"], "other_endings": ["in the same DFT with RbN₃ ending in Rb, N₆ at 1.8 Å (the cut goes through a plane of Rb₂, and leaves it partly filled, with Rb), which ranks 0.14 J/m² behind: valence offset +1.44 eV, conduction offset −0.04 eV, dipole −4.12 eV and work of separation 0.56 J/m², with a bare ionisation energy of 3.41 eV for RbN₃ and N–Ca nearest across (its joined cell's furthest atom, of N, moved 2.07 Å; less sure, for a rearranged joined cell)"], "bonding": "shortest distance across 2.41 Å (N–Ca, the film's atom first); contacts within 1.17 times their covalent radii and 0.7 Å of both atoms' shortest: N–Ca 5.2 per nm² at 2.41–2.52 Å, Rb–Cl 9.1 per nm² at 3.10–3.61 Å", "structure": {"cell_A": [[0.0, 6.204, 0.0], [-12.427, 0.0, 0.0], [0.0, 0.0, 51.2]], "symbols": "Cl Ca Cl Cl Ca Cl Cl Ca Cl Cl Ca Cl Cl Ca Cl Cl Ca Cl Cl Ca Cl Cl Ca Cl Cl Ca Cl Cl Ca Cl Cl Ca Cl Cl Ca Cl Cl Ca Cl Cl Ca Cl Cl Ca Cl Cl Ca Cl Cl Ca Cl Cl Ca Cl N N N Rb Rb N N N N N N Rb Rb N N N N N N Rb Rb N N N N N N Rb Rb N N N N N N Rb Rb N N N N N N Rb Rb N N N N N N Rb Rb N N N N N N Rb Rb N N N N N N Rb Rb N N N N N N Rb Rb N N N", "substrate_atoms": 54, "positions_from_the_learned_potential_A": [[-8.28, 4.19, 6.8], [-6.21, 3.15, 8.08], [-8.28, 1.54, 9.04], [-6.21, 4.71, 10.28], [-8.28, 0.0, 11.28], [-6.21, 1.42, 12.35], [-8.28, 4.52, 13.42], [-6.21, 3.1, 14.5], [-8.28, 1.68, 15.58], [-6.21, 4.78, 16.66], [-8.28, 0.0, 17.74], [-6.21, 1.42, 18.82], [-8.28, 4.52, 19.89], [-6.23, 3.15, 20.98], [-8.27, 1.67, 22.06], [-6.33, 4.76, 23.22], [-8.24, 0.22, 24.42], [-5.87, 0.82, 25.97], [-4.14, 4.19, 6.8], [-2.07, 3.15, 8.08], [-4.14, 1.54, 9.04], [-2.07, 4.71, 10.28], [-4.14, 0.0, 11.28], [-2.07, 1.42, 12.35], [-4.14, 4.52, 13.42], [-2.07, 3.1, 14.5], [-4.14, 1.68, 15.58], [-2.07, 4.78, 16.66], [-4.14, 0.0, 17.74], [-2.07, 1.42, 18.82], [-4.14, 4.52, 19.89], [-2.07, 3.01, 20.98], [-4.24, 1.67, 22.01], [-2.09, 4.92, 22.8], [-4.13, 6.12, 24.11], [-2.14, 1.51, 24.93], [-12.42, 4.19, 6.8], [-10.35, 3.15, 8.08], [-12.42, 1.54, 9.04], [-10.35, 4.71, 10.28], [-12.43, 0.0, 11.28], [-10.36, 1.42, 12.35], [0.0, 4.52, 13.42], [-10.36, 3.1, 14.5], [0.0, 1.68, 15.58], [-10.36, 4.78, 16.66], [0.0, 0.0, 17.74], [-10.36, 1.42, 18.82], [0.0, 4.52, 19.89], [-10.33, 3.16, 21.02], [-12.33, 1.72, 22.11], [-10.27, 4.86, 23.24], [-0.09, 6.11, 24.2], [-11.07, 0.67, 26.3], [-2.13, 3.78, 44.4], [-1.29, 2.95, 44.4], [-9.18, 4.6, 44.4], [-2.13, 0.68, 42.84], [-11.45, 3.78, 42.85], [-11.45, 0.68, 40.94], [-2.14, 3.78, 41.0], [-10.62, 6.05, 40.95], [-12.28, 1.51, 40.93], [-9.18, 2.94, 40.99], [-1.31, 4.61, 40.99], [-11.46, 3.78, 39.08], [-2.13, 0.68, 39.08], [-2.14, 3.78, 37.22], [-11.46, 0.68, 37.22], [-1.31, 2.96, 37.22], [-9.18, 4.61, 37.23], [-12.29, 6.05, 37.22], [-10.62, 1.52, 37.22], [-2.14, 0.68, 35.37], [-11.46, 3.78, 35.37], [-11.46, 0.68, 33.52], [-2.13, 3.78, 33.52], [-10.63, 6.06, 33.52], [-12.29, 1.5, 33.52], [-9.19, 2.95, 33.52], [-1.3, 4.62, 33.52], [-11.48, 3.79, 31.62], [-2.15, 0.69, 31.61], [-2.11, 3.79, 29.7], [-11.44, 0.69, 29.81], [-1.27, 2.97, 29.69], [-9.18, 4.6, 29.86], [-12.26, 6.05, 29.79], [-10.62, 1.53, 29.83], [-2.04, 0.69, 27.93], [-11.26, 3.77, 27.68], [-2.16, 4.57, 25.91], [-8.57, 2.38, 25.44], [-0.99, 4.56, 25.93], [-8.34, 3.78, 44.4], [-7.51, 2.95, 44.4], [-2.96, 4.6, 44.4], [-8.35, 0.68, 42.84], [-5.24, 3.78, 42.85], [-5.24, 0.68, 40.94], [-8.35, 3.78, 41.0], [-4.41, 6.05, 40.95], [-6.07, 1.51, 40.93], [-2.97, 2.94, 40.99], [-7.52, 4.61, 40.99], [-5.24, 3.78, 39.08], [-8.35, 0.68, 39.08], [-8.35, 3.78, 37.22], [-5.24, 0.68, 37.22], [-7.52, 2.96, 37.22], [-2.97, 4.61, 37.23], [-6.08, 6.05, 37.22], [-4.4, 1.52, 37.22], [-8.35, 0.68, 35.37], [-5.24, 3.78, 35.37], [-5.24, 0.68, 33.52], [-8.35, 3.78, 33.52], [-4.41, 6.06, 33.52], [-6.07, 1.5, 33.52], [-2.97, 2.95, 33.52], [-7.51, 4.62, 33.52], [-5.22, 3.78, 31.57], [-8.33, 0.69, 31.68], [-8.34, 3.78, 29.81], [-5.23, 0.68, 29.68], [-7.51, 2.95, 29.75], [-2.95, 4.61, 29.71], [-6.04, 6.04, 29.75], [-4.41, 1.53, 29.62], [-8.38, 0.64, 28.07], [-5.47, 3.82, 27.61], [-8.44, 3.5, 25.73], [-3.33, 4.63, 25.91], [-8.31, 4.62, 26.08]], "relaxed_positions_A": [[-8.28, 4.19, 6.8], [-6.21, 3.15, 8.08], [-8.28, 1.54, 9.04], [-6.21, 4.71, 10.28], [-8.28, 0.0, 11.28], [-6.21, 1.42, 12.35], [-8.28, 4.52, 13.42], [-6.21, 3.1, 14.5], [-8.28, 1.68, 15.58], [-6.21, 4.78, 16.66], [-8.28, 0.0, 17.74], [-6.21, 1.42, 18.82], [-8.28, 4.52, 19.89], [-6.24, 3.14, 20.97], [-8.28, 1.67, 22.07], [-6.34, 4.76, 23.23], [-8.26, 0.21, 24.42], [-5.87, 0.81, 25.99], [-4.14, 4.19, 6.8], [-2.07, 3.15, 8.08], [-4.14, 1.54, 9.04], [-2.07, 4.71, 10.28], [-4.14, 0.0, 11.28], [-2.07, 1.42, 12.35], [-4.14, 4.52, 13.42], [-2.07, 3.1, 14.5], [-4.14, 1.68, 15.58], [-2.07, 4.78, 16.66], [-4.14, 0.0, 17.74], [-2.07, 1.42, 18.82], [-4.14, 4.52, 19.89], [-2.07, 3.02, 20.96], [-4.23, 1.68, 22.03], [-2.09, 4.91, 22.82], [-4.14, 6.13, 24.11], [-2.14, 1.52, 24.96], [-12.42, 4.19, 6.8], [-10.35, 3.15, 8.08], [-12.42, 1.54, 9.04], [-10.35, 4.71, 10.28], [-12.43, 0.0, 11.28], [-10.36, 1.42, 12.35], [0.0, 4.52, 13.42], [-10.36, 3.1, 14.5], [0.0, 1.68, 15.58], [-10.36, 4.78, 16.66], [0.0, 0.0, 17.74], [-10.36, 1.42, 18.82], [0.0, 4.52, 19.89], [-10.34, 3.15, 21.0], [-12.34, 1.72, 22.11], [-10.28, 4.85, 23.25], [-0.1, 6.12, 24.19], [-11.04, 0.66, 26.29], [-2.13, 3.78, 44.33], [-1.29, 2.95, 44.32], [-9.18, 4.61, 44.33], [-2.13, 0.68, 42.77], [-11.45, 3.79, 42.77], [-11.45, 0.68, 40.86], [-2.14, 3.78, 40.92], [-10.62, 6.05, 40.88], [-12.28, 1.52, 40.86], [-9.18, 2.95, 40.92], [-1.31, 4.62, 40.92], [-11.45, 3.79, 39.0], [-2.13, 0.69, 39.0], [-2.13, 3.79, 37.15], [-11.45, 0.69, 37.15], [-1.3, 2.97, 37.15], [-9.18, 4.61, 37.15], [-12.29, 6.06, 37.15], [-10.62, 1.52, 37.15], [-2.13, 0.69, 35.3], [-11.45, 3.79, 35.3], [-11.45, 0.69, 33.45], [-2.13, 3.79, 33.45], [-10.62, 6.07, 33.44], [-12.28, 1.51, 33.45], [-9.18, 2.95, 33.45], [-1.3, 4.62, 33.44], [-11.48, 3.79, 31.59], [-2.14, 0.69, 31.58], [-2.12, 3.79, 29.66], [-11.43, 0.69, 29.8], [-1.27, 2.98, 29.65], [-9.18, 4.61, 29.84], [-12.25, 6.05, 29.78], [-10.61, 1.54, 29.82], [-2.02, 0.68, 27.94], [-11.25, 3.76, 27.68], [-2.17, 4.57, 25.93], [-8.55, 2.39, 25.42], [-1.0, 4.57, 25.95], [-8.34, 3.78, 44.33], [-7.51, 2.95, 44.32], [-2.96, 4.61, 44.33], [-8.34, 0.68, 42.77], [-5.24, 3.79, 42.77], [-5.24, 0.68, 40.86], [-8.35, 3.78, 40.92], [-4.41, 6.05, 40.88], [-6.07, 1.52, 40.86], [-2.96, 2.95, 40.92], [-7.52, 4.62, 40.92], [-5.24, 3.79, 39.0], [-8.35, 0.69, 39.0], [-8.35, 3.79, 37.15], [-5.24, 0.69, 37.15], [-7.52, 2.97, 37.15], [-2.96, 4.61, 37.15], [-6.08, 6.06, 37.15], [-4.4, 1.52, 37.15], [-8.35, 0.69, 35.3], [-5.24, 3.79, 35.3], [-5.24, 0.69, 33.45], [-8.35, 3.79, 33.45], [-4.41, 6.07, 33.44], [-6.07, 1.51, 33.45], [-2.97, 2.95, 33.45], [-7.51, 4.62, 33.44], [-5.21, 3.78, 31.55], [-8.33, 0.69, 31.65], [-8.34, 3.78, 29.79], [-5.23, 0.69, 29.68], [-7.51, 2.95, 29.73], [-2.96, 4.61, 29.67], [-6.04, 6.05, 29.75], [-4.41, 1.53, 29.62], [-8.37, 0.65, 28.07], [-5.47, 3.82, 27.62], [-8.43, 3.49, 25.75], [-3.34, 4.63, 25.91], [-8.31, 4.61, 26.11]], "largest_force_eV_per_A": 0.025}, "notes_on_the_results": {"warnings": ["RbN₃'s bare levels, and so the dipole, are those of its partly filled plane, and may be far from a real surface's. So may the line-up, where the crystals hardly bond.", "The joined cell has rearranged, moving an atom of Cl in CaCl₂ by 1.4 Å and an atom of N in RbN₃ by 1.7 Å, and another search could end elsewhere."]}, "run_times": ["structure search with the learned potential PET-MAD and D3 (134 atoms): 543 s on 16 vCPUs (AMD EPYC).", "r²SCAN+rVV10 potentials and edges of a bulk crystal in our DFT code, 2 runs (6 to 8 atoms): 4 to 7 s each on 16 vCPUs (AMD EPYC).", "HSE06 band edges of a bulk crystal in our DFT code, 2 runs (6 to 8 atoms): 7 to 8 s each on 16 vCPUs (AMD EPYC).", "r²SCAN+rVV10 relaxation of a slab in our DFT code, 5 runs (54 to 134 atoms): 49 to 521 s each on 16 vCPUs (Intel Xeon).", "r²SCAN+rVV10 single point of a slab in our DFT code, 5 runs (54 to 134 atoms): 34 to 203 s each on 16 vCPUs (Intel Xeon)."]}